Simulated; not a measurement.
{"material": "P4₂/nmc HfO₂(100) on P2₁3 FeSi(110)", "family": "junctions of semiconductors and insulators", "design": {"substrate": "FeSi", "film": "HfO2 P4_2/nmc", "fit": 1}, "method": "One abrupt interface between two stoichiometric slabs in vacuum, at 0 K, with the film strained to the substrate. Indices are on the axes of each space group's standard setting. Each crystal was relaxed beforehand in r²SCAN+rVV10 in VASP. The learned potential PET-MAD ranked its faces and endings, and with D3 chose the arrangement, and but for magnetic metals and some other magnets set the film's thinning and inner displacements and each slab's far face, which DFT holds as they are. r²SCAN+rVV10 in our DFT code (PAW, 480 eV, dipole correction) relaxed up to 6 Å on each side of the interface, and the same atoms of each slab alone, for up to three pairs of endings. The values are those of the pair with the highest work of separation less the cost of its two cuts, which is the potential's less what the bare slabs gain in DFT. Band edges are those of the unstrained bulk crystals in HSE06, plus any spin–orbit shift from r²SCAN in VASP, lined up by the atoms' potentials in each slab's middle, and followed to the interface along any field there.", "check_against_measurements": {"summary": "The valence offsets were compared with published measurements on 103 pairs, whatever face was measured, and the conduction offsets on 40, many of them derived from measured gaps. They were 0.91 and 0.93 eV off (root mean square). Half of the valence offsets were within 0.38 eV, but 19 missed by over 1 eV, and the worst by 3.9 eV. Sorted afterwards, those with a face that is said to be made neutral by a partly filled plane, or with a warning of a field, did no better than predicting no change, and those with a gap of over 6 eV were about 1.2 eV off. The work and the dipole are unchecked. About a fifth of the library was added after this comparison: most of its magnets, ordered alloys and semimetals, every crystal of over 24 atoms, and those with Pr, Nd or a noble gas.", "properties": {"valence offset": {"bar": "missed, with a mean error in a change of 0.92 eV, against a bar of 0.35 and 1.76 for predicting no change", "least_change_taken_as_resolved": "0.95 eV"}, "conduction offset": {"bar": "missed, with a mean error in a change of 0.70 eV, against a bar of 0.35 and 1.42 for predicting no change", "least_change_taken_as_resolved": "0.95 eV"}}}, "warnings": ["FeSi is taken to have no magnetic order, and so has no spin here, whether or not r²SCAN would give it a moment.", "Nothing tests how far the two crystals would react in time, or whether this interface could be grown. Other faces, endings or oxygen contents can give very different values."], "caution": "Some of these results are doubtful; see the notes after them.", "substrate": {"formula": "FeSi", "space_group": "P2_13", "lattice_lengths_A": [4.399, 4.399, 4.399], "face": "(110)", "cells_in_the_ending": 1, "outer_planes_before_relaxing": "Si, FeSi at 0.6 Å, Fe₂ at 1.3 Å, FeSi at 2.1 Å", "on_the_relaxed_bare_face": "each element's outermost atom lies at a depth of 0.0 Å for Si and 0.6 Å for Fe", "hse06_gap_eV": 1.46, "r2scan_rvv10_gap_without_spin_orbit_coupling_eV": 0.33, "spin_orbit_coupling_included": false, "bare_ionisation_energy_eV": 5.96, "bare_electron_affinity_eV": 4.5}, "film": {"formula": "HfO2", "space_group": "P4_2/nmc", "lattice_lengths_A": [3.564, 3.564, 5.152], "face": "(100)", "cells_in_the_ending": 1, "outer_planes_before_relaxing": "HfO₂, HfO₂ at 1.8 Å", "on_the_relaxed_bare_face": "each element's outermost atom lies at a depth of 0.0 Å for O and 0.3 Å for Hf", "note": "The lattice lengths are the unstrained crystal's, and the bare levels the strained film's.", "hse06_gap_eV": 6.3, "r2scan_rvv10_gap_without_spin_orbit_coupling_eV": 5.16, "spin_orbit_coupling_included": true, "bare_ionisation_energy_eV": 6.99, "bare_electron_affinity_eV": 0.69}, "fit": "3 cells of HfO₂(100) on 2 of FeSi(110), with [011] along [1-10], in 54.7 Å² and 227 atoms; the film is strained by +0.8% and −1.4% in the plane and −0.1% along its normal", "values": {"valence_offset_eV": -3.37, "conduction_offset_eV": 1.48, "work_of_separation_J_per_m2": 1.61, "shortest_distance_across_A": 1.71, "interface_dipole_eV": -2.33, "alignment": "straddling (type I), with the lower conduction edge in FeSi and the higher valence edge in FeSi"}, "standard_errors": {}, "definitions": {"valence_offset_eV": "The film's valence edge less the substrate's.", "conduction_offset_eV": "The film's conduction edge less the substrate's.", "work_of_separation_J_per_m2": "The energy to part the interface into two relaxed slabs, with the film still strained.", "shortest_distance_across_A": "The shortest distance between an atom of the substrate and one of the film.", "interface_dipole_eV": "How far joining raises the film's levels against the substrate's, from where a common vacuum level puts them."}, "search": ["the learned potential PET-MAD, with D3's dispersion, relaxed 32 placings, and has a work of separation of 1.88 J/m² for this one", "FeSi ends, before relaxing and in one cell of its face, in Si, FeSi at 0.6 Å, Fe₂ at 1.3 Å, FeSi at 2.1 Å", "HfO₂ ends, before relaxing and in one cell of its face, in HfO₂, HfO₂ at 1.8 Å"], "other_endings": [], "bonding": "shortest distance across 1.71 Å (O–Si, the film's atom first); contacts within 1.17 times their covalent radii and 0.7 Å of both atoms' shortest: O–Si 5.5 per nm² at 1.71–1.80 Å, O–Fe 3.7 per nm² at 2.05–2.13 Å, Hf–Fe 5.5 per nm² at 2.63–3.30 Å, Hf–Si 3.7 per nm² at 2.81–3.24 Å", "structure": {"cell_A": [[0.0, 6.221, 0.0], [-8.797, 0.0, 0.0], [0.0, 0.0, 57.6]], "symbols": "Si Fe Si Fe Fe Fe Si Si Si Fe Si Fe Fe Fe Si Si Si Fe Si Fe Fe Fe Si Si Si Fe Si Fe Fe Fe Si Si Si Fe Si Fe Fe Fe Si Si Si Fe Si Fe Fe Fe Si Si Si Fe Si Fe Fe Fe Si Si Si Fe Si Fe Fe Fe Si Si Si Fe Si Fe Fe Fe Si Si Si Fe Si Fe Fe Fe Si Si Si Fe Si Fe Fe Fe Si Si Si Fe Si Fe Fe Fe Si Si Si Fe Si Fe Fe Fe Si Si Si Fe Si Fe Fe Fe Si Si Si Fe Si Fe Fe Fe Si Si Si Fe Si Fe Fe Fe Si Si Hf O O Hf O O Hf O O Hf O O Hf O O Hf O O Hf O O Hf O O Hf O O Hf O O Hf O O Hf O O Hf O O Hf O O Hf O O Hf O O Hf O O Hf O O Hf O O Hf O O Hf O O Hf O O Hf O O Hf O O Hf O O Hf O O Hf O O Hf O O Hf O O Hf O O Hf O O Hf O O Hf O O", "substrate_atoms": 128, "positions_from_the_learned_potential_A": [[-1.74, 6.09, 6.88], [-3.93, 5.55, 7.45], [-2.65, 3.68, 7.47], [-0.47, 3.19, 8.1], [-2.67, 1.53, 8.26], [-1.7, 5.34, 9.01], [-0.42, 1.02, 8.79], [-3.99, 4.69, 9.54], [-1.79, 3.08, 9.91], [-3.92, 2.4, 10.48], [-2.6, 0.59, 10.48], [-0.49, 0.01, 11.19], [-2.69, 4.66, 11.36], [-1.71, 2.25, 12.03], [-0.4, 4.09, 12.04], [-4.0, 1.56, 12.6], [-1.8, 0.0, 13.02], [-3.9, 5.52, 13.59], [-2.6, 3.68, 13.59], [-0.5, 3.11, 14.29], [-2.7, 1.56, 14.44], [-1.7, 5.37, 15.14], [-0.4, 0.99, 15.14], [-4.0, 4.67, 15.71], [-1.8, 3.11, 16.13], [-3.9, 2.41, 16.7], [-2.6, 0.57, 16.7], [-0.5, 0.0, 17.4], [-2.7, 4.67, 17.55], [-1.7, 2.26, 18.25], [-0.4, 4.1, 18.25], [-4.0, 1.56, 18.82], [-1.8, 0.0, 19.24], [-3.9, 5.52, 19.81], [-2.6, 3.68, 19.81], [-0.5, 3.11, 20.51], [-2.7, 1.56, 20.66], [-1.7, 5.37, 21.36], [-0.4, 0.99, 21.36], [-4.0, 4.67, 21.93], [-1.8, 3.11, 22.35], [-3.9, 2.41, 22.92], [-2.6, 0.57, 22.92], [-0.5, 0.0, 23.62], [-2.7, 4.67, 23.77], [-1.7, 2.26, 24.47], [-0.4, 4.1, 24.47], [-4.0, 1.56, 25.04], [-1.8, 0.0, 25.46], [-3.91, 5.52, 26.02], [-2.61, 3.68, 26.03], [-0.5, 3.1, 26.73], [-2.7, 1.55, 26.88], [-1.73, 5.34, 27.53], [-0.4, 0.98, 27.55], [-4.01, 4.69, 28.17], [-1.78, 3.08, 28.6], [-3.86, 2.45, 29.11], [-2.62, 0.54, 29.19], [-0.53, 0.0, 29.63], [-2.74, 4.64, 30.02], [-1.55, 2.24, 30.81], [-0.48, 4.19, 30.46], [-3.82, 1.5, 31.13], [-6.14, 6.09, 6.88], [-8.33, 5.55, 7.45], [-7.05, 3.68, 7.47], [-4.87, 3.19, 8.1], [-7.07, 1.53, 8.26], [-6.1, 5.34, 9.01], [-4.82, 1.02, 8.79], [-8.39, 4.69, 9.54], [-6.19, 3.08, 9.91], [-8.32, 2.4, 10.48], [-7.0, 0.59, 10.48], [-4.89, 0.01, 11.19], [-7.09, 4.66, 11.36], [-6.11, 2.25, 12.03], [-4.8, 4.09, 12.04], [-8.4, 1.56, 12.6], [-6.2, 0.0, 13.02], [-8.3, 5.52, 13.59], [-7.0, 3.68, 13.59], [-4.9, 3.11, 14.29], [-7.09, 1.56, 14.44], [-6.1, 5.37, 15.14], [-4.8, 0.99, 15.14], [-8.4, 4.67, 15.71], [-6.2, 3.11, 16.13], [-8.3, 2.41, 16.7], [-7.0, 0.57, 16.7], [-4.9, 0.0, 17.4], [-7.09, 4.67, 17.55], [-6.1, 2.26, 18.25], [-4.8, 4.1, 18.25], [-8.4, 1.56, 18.82], [-6.2, 0.0, 19.24], [-8.3, 5.52, 19.81], [-7.0, 3.68, 19.81], [-4.9, 3.11, 20.51], [-7.09, 1.56, 20.66], [-6.1, 5.37, 21.36], [-4.8, 0.99, 21.36], [-8.4, 4.67, 21.93], [-6.2, 3.11, 22.35], [-8.3, 2.41, 22.92], [-7.0, 0.57, 22.92], [-4.9, 0.0, 23.62], [-7.09, 4.67, 23.77], [-6.1, 2.26, 24.47], [-4.8, 4.1, 24.47], [-8.4, 1.56, 25.04], [-6.2, 0.0, 25.46], [-8.3, 5.52, 26.01], [-6.99, 3.68, 26.03], [-4.9, 3.11, 26.74], [-7.09, 1.56, 26.88], [-6.11, 5.36, 27.56], [-4.8, 0.98, 27.58], [-8.37, 4.67, 28.11], [-6.16, 3.11, 28.63], [-8.28, 2.43, 29.16], [-6.97, 0.59, 29.16], [-4.91, 0.07, 29.77], [-7.09, 4.66, 29.96], [-5.99, 2.31, 30.77], [-4.91, 4.33, 30.94], [-8.33, 1.02, 31.15], [-2.51, 5.23, 50.4], [-0.4, 5.11, 50.72], [-1.79, 3.15, 50.67], [-8.41, 0.01, 49.11], [-1.75, 0.09, 48.87], [-3.24, 4.21, 48.84], [-2.73, 4.91, 46.93], [-0.72, 4.65, 46.93], [-2.19, 2.59, 47.08], [-8.63, 5.91, 45.25], [-1.9, 6.1, 45.25], [-3.36, 4.03, 45.25], [-2.76, 4.88, 43.47], [-0.7, 4.69, 43.46], [-2.17, 2.62, 43.47], [-8.63, 5.91, 41.68], [-1.9, 6.1, 41.68], [-3.36, 4.03, 41.68], [-2.76, 4.88, 39.9], [-0.7, 4.69, 39.9], [-2.17, 2.62, 39.9], [-8.63, 5.91, 38.12], [-1.9, 6.1, 38.12], [-3.36, 4.03, 38.12], [-2.78, 4.9, 36.36], [-0.69, 4.73, 36.28], [-2.13, 2.63, 36.3], [-8.64, 5.95, 34.59], [-1.96, 6.15, 34.54], [-3.39, 4.02, 34.53], [-2.67, 4.88, 32.78], [-0.66, 4.83, 32.96], [-2.09, 2.76, 32.73], [-8.38, 3.16, 50.4], [-6.26, 3.04, 50.72], [-7.66, 1.07, 50.67], [-5.47, 4.16, 49.11], [-7.61, 4.24, 48.87], [-0.3, 2.14, 48.84], [-8.6, 2.84, 46.93], [-6.59, 2.58, 46.93], [-8.05, 0.51, 47.08], [-5.7, 3.84, 45.25], [-7.76, 4.03, 45.25], [-0.43, 1.95, 45.25], [-8.63, 2.8, 43.47], [-6.57, 2.61, 43.46], [-8.03, 0.54, 43.47], [-5.7, 3.84, 41.68], [-7.76, 4.03, 41.68], [-0.43, 1.95, 41.68], [-8.63, 2.8, 39.9], [-6.57, 2.61, 39.9], [-8.03, 0.54, 39.9], [-5.7, 3.84, 38.12], [-7.76, 4.03, 38.12], [-0.43, 1.95, 38.12], [-8.61, 2.81, 36.38], [-6.52, 2.62, 36.29], [-8.03, 0.59, 36.37], [-5.66, 3.85, 34.52], [-7.74, 4.03, 34.61], [-0.38, 1.9, 34.54], [-8.63, 3.01, 32.94], [-6.58, 2.69, 32.78], [-7.84, 0.49, 32.68], [-5.44, 1.08, 50.4], [-3.33, 0.97, 50.72], [-4.72, 5.22, 50.67], [-2.54, 2.08, 49.11], [-4.68, 2.17, 48.87], [-6.17, 0.06, 48.84], [-5.66, 0.77, 46.93], [-3.65, 0.5, 46.93], [-5.12, 4.66, 47.08], [-2.76, 1.76, 45.25], [-4.83, 1.96, 45.25], [-6.3, 6.1, 45.25], [-5.7, 0.73, 43.47], [-3.63, 0.54, 43.46], [-5.1, 4.69, 43.47], [-2.76, 1.76, 41.68], [-4.83, 1.96, 41.68], [-6.3, 6.1, 41.68], [-5.7, 0.73, 39.9], [-3.63, 0.54, 39.9], [-5.1, 4.69, 39.9], [-2.76, 1.76, 38.12], [-4.83, 1.96, 38.12], [-6.3, 6.1, 38.12], [-5.68, 0.73, 36.39], [-3.64, 0.57, 36.34], [-5.06, 4.68, 36.33], [-2.73, 1.83, 34.5], [-4.82, 1.92, 34.45], [-6.32, 6.05, 34.61], [-5.72, 0.75, 32.88], [-3.54, 0.67, 32.67], [-5.02, 4.78, 32.68]], "relaxed_positions_A": [[-1.74, 6.09, 6.88], [-3.93, 5.55, 7.45], [-2.65, 3.68, 7.47], [-0.47, 3.19, 8.1], [-2.67, 1.53, 8.26], [-1.7, 5.34, 9.01], [-0.42, 1.02, 8.79], [-3.99, 4.69, 9.54], [-1.79, 3.08, 9.91], [-3.92, 2.4, 10.48], [-2.6, 0.59, 10.48], [-0.49, 0.01, 11.19], [-2.69, 4.66, 11.36], [-1.71, 2.25, 12.03], [-0.4, 4.09, 12.04], [-4.0, 1.56, 12.6], [-1.8, 0.0, 13.02], [-3.9, 5.52, 13.59], [-2.6, 3.68, 13.59], [-0.5, 3.11, 14.29], [-2.7, 1.56, 14.44], [-1.7, 5.37, 15.14], [-0.4, 0.99, 15.14], [-4.0, 4.67, 15.71], [-1.8, 3.11, 16.13], [-3.9, 2.41, 16.7], [-2.6, 0.57, 16.7], [-0.5, 0.0, 17.4], [-2.7, 4.67, 17.55], [-1.7, 2.26, 18.25], [-0.4, 4.1, 18.25], [-4.0, 1.56, 18.82], [-1.8, 0.0, 19.24], [-3.9, 5.52, 19.81], [-2.6, 3.68, 19.81], [-0.5, 3.11, 20.51], [-2.7, 1.56, 20.66], [-1.7, 5.37, 21.36], [-0.4, 0.99, 21.36], [-4.0, 4.67, 21.93], [-1.8, 3.11, 22.35], [-3.9, 2.41, 22.92], [-2.6, 0.57, 22.92], [-0.5, 0.0, 23.62], [-2.7, 4.67, 23.77], [-1.7, 2.26, 24.47], [-0.4, 4.1, 24.47], [-4.0, 1.56, 25.04], [-1.8, 0.0, 25.46], [-3.91, 5.52, 26.02], [-2.61, 3.68, 26.04], [-0.5, 3.1, 26.73], [-2.7, 1.55, 26.88], [-1.72, 5.34, 27.53], [-0.39, 0.97, 27.56], [-4.0, 4.69, 28.18], [-1.8, 3.1, 28.61], [-3.88, 2.43, 29.14], [-2.65, 0.52, 29.14], [-0.55, -0.0, 29.64], [-2.74, 4.64, 30.05], [-1.52, 2.26, 30.83], [-0.47, 4.19, 30.45], [-3.8, 1.38, 31.12], [-6.14, 6.09, 6.88], [-8.33, 5.55, 7.45], [-7.05, 3.68, 7.47], [-4.87, 3.19, 8.1], [-7.07, 1.53, 8.26], [-6.1, 5.34, 9.01], [-4.82, 1.02, 8.79], [-8.39, 4.69, 9.54], [-6.19, 3.08, 9.91], [-8.32, 2.4, 10.48], [-7.0, 0.59, 10.48], [-4.89, 0.01, 11.19], [-7.09, 4.66, 11.36], [-6.11, 2.25, 12.03], [-4.8, 4.09, 12.04], [-8.4, 1.56, 12.6], [-6.2, 0.0, 13.02], [-8.3, 5.52, 13.59], [-7.0, 3.68, 13.59], [-4.9, 3.11, 14.29], [-7.09, 1.56, 14.44], [-6.1, 5.37, 15.14], [-4.8, 0.99, 15.14], [-8.4, 4.67, 15.71], [-6.2, 3.11, 16.13], [-8.3, 2.41, 16.7], [-7.0, 0.57, 16.7], [-4.9, 0.0, 17.4], [-7.09, 4.67, 17.55], [-6.1, 2.26, 18.25], [-4.8, 4.1, 18.25], [-8.4, 1.56, 18.82], [-6.2, 0.0, 19.24], [-8.3, 5.52, 19.81], [-7.0, 3.68, 19.81], [-4.9, 3.11, 20.51], [-7.09, 1.56, 20.66], [-6.1, 5.37, 21.36], [-4.8, 0.99, 21.36], [-8.4, 4.67, 21.93], [-6.2, 3.11, 22.35], [-8.3, 2.41, 22.92], [-7.0, 0.57, 22.92], [-4.9, 0.0, 23.62], [-7.09, 4.67, 23.77], [-6.1, 2.26, 24.47], [-4.8, 4.1, 24.47], [-8.4, 1.56, 25.04], [-6.2, 0.0, 25.46], [-8.3, 5.52, 26.0], [-7.0, 3.68, 26.03], [-4.9, 3.11, 26.74], [-7.09, 1.56, 26.88], [-6.11, 5.37, 27.56], [-4.79, 0.98, 27.59], [-8.37, 4.68, 28.12], [-6.16, 3.11, 28.64], [-8.31, 2.43, 29.15], [-6.99, 0.6, 29.15], [-4.93, 0.02, 29.77], [-7.08, 4.67, 29.97], [-6.01, 2.3, 30.83], [-4.89, 4.31, 30.97], [-8.3, 0.97, 31.18], [-2.46, 5.22, 50.43], [-0.35, 5.1, 50.75], [-1.74, 3.14, 50.69], [-8.36, -0.0, 49.13], [-1.7, 0.08, 48.89], [-3.19, 4.2, 48.87], [-2.68, 4.9, 46.95], [-0.67, 4.64, 46.95], [-2.14, 2.58, 47.1], [-8.58, 5.9, 45.27], [-1.85, 6.09, 45.27], [-3.32, 4.02, 45.27], [-2.71, 4.87, 43.49], [-0.65, 4.68, 43.49], [-2.12, 2.61, 43.49], [-8.58, 5.9, 41.71], [-1.85, 6.09, 41.71], [-3.32, 4.02, 41.71], [-2.71, 4.87, 39.93], [-0.65, 4.68, 39.93], [-2.12, 2.61, 39.93], [-8.58, 5.9, 38.15], [-1.85, 6.09, 38.15], [-3.32, 4.02, 38.15], [-2.74, 4.9, 36.35], [-0.65, 4.69, 36.34], [-2.08, 2.59, 36.33], [-8.6, 5.93, 34.6], [-1.92, 6.15, 34.65], [-3.35, 4.01, 34.56], [-2.64, 4.82, 32.77], [-0.66, 4.81, 33.04], [-2.05, 2.73, 32.76], [-8.33, 3.15, 50.43], [-6.21, 3.03, 50.75], [-7.61, 1.06, 50.69], [-5.43, 4.15, 49.13], [-7.57, 4.23, 48.89], [-0.26, 2.13, 48.87], [-8.55, 2.83, 46.95], [-6.54, 2.57, 46.95], [-8.0, 0.5, 47.1], [-5.65, 3.83, 45.27], [-7.71, 4.02, 45.27], [-0.38, 1.94, 45.27], [-8.58, 2.79, 43.49], [-6.52, 2.6, 43.49], [-7.98, 0.53, 43.49], [-5.65, 3.83, 41.71], [-7.71, 4.02, 41.71], [-0.38, 1.94, 41.71], [-8.58, 2.79, 39.93], [-6.52, 2.6, 39.93], [-7.98, 0.53, 39.93], [-5.65, 3.83, 38.15], [-7.71, 4.02, 38.15], [-0.38, 1.94, 38.15], [-8.57, 2.79, 36.37], [-6.49, 2.59, 36.33], [-8.0, 0.57, 36.4], [-5.63, 3.81, 34.53], [-7.7, 4.03, 34.64], [-0.32, 1.89, 34.53], [-8.58, 3.02, 32.91], [-6.54, 2.64, 32.87], [-7.77, 0.4, 32.7], [-5.4, 1.07, 50.43], [-3.28, 0.96, 50.75], [-4.67, 5.21, 50.69], [-2.49, 2.07, 49.13], [-4.63, 2.16, 48.89], [-6.12, 0.05, 48.87], [-5.62, 0.76, 46.95], [-3.61, 0.49, 46.95], [-5.07, 4.65, 47.1], [-2.72, 1.75, 45.27], [-4.78, 1.94, 45.27], [-6.25, 6.09, 45.27], [-5.65, 0.72, 43.49], [-3.59, 0.53, 43.49], [-5.05, 4.68, 43.49], [-2.72, 1.75, 41.71], [-4.78, 1.94, 41.71], [-6.25, 6.09, 41.71], [-5.65, 0.72, 39.93], [-3.59, 0.53, 39.93], [-5.05, 4.68, 39.93], [-2.72, 1.75, 38.15], [-4.78, 1.94, 38.15], [-6.25, 6.09, 38.15], [-5.64, 0.71, 36.39], [-3.61, 0.54, 36.43], [-5.02, 4.65, 36.36], [-2.68, 1.81, 34.5], [-4.76, 1.88, 34.52], [-6.27, 6.03, 34.65], [-5.67, 0.73, 32.91], [-3.47, 0.63, 32.69], [-4.98, 4.74, 32.72]], "largest_force_eV_per_A": 0.05}, "notes_on_the_results": {"warnings": ["Alone, the slab of FeSi has states deep in its gap, as a face that isn't fully reconstructed does. Its bare levels, the dipole and the work may therefore be far from a real surface's, and so may the line-up where the crystals hardly bond.", "The joined cell has next to no gap in r²SCAN, so the offsets depend on how the states there are filled."]}, "run_times": ["structure search with the learned potential PET-MAD and D3 (227 atoms): 1,226 s on 16 vCPUs (AMD EPYC).", "r²SCAN+rVV10 potentials and edges of a bulk crystal in our DFT code, 2 runs (6 to 8 atoms): 4 to 6 s each on 16 vCPUs (AMD EPYC).", "HSE06 band edges of a bulk crystal in our DFT code, 2 runs (6 to 8 atoms): 7 to 10 s each on 16 vCPUs (AMD EPYC).", "r²SCAN+rVV10 relaxation of a slab in our DFT code, 3 runs (99 to 227 atoms): 123 to 2,673 s each on 16 vCPUs (AMD EPYC).", "r²SCAN+rVV10 single point of a slab in our DFT code, 3 runs (99 to 227 atoms): 164 to 795 s each on 16 vCPUs (AMD EPYC, Intel Xeon)."]}